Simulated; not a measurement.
{"formula": "Cs2MgMnH6", "space_group": "P-3m1", "property": "Bader charges", "method": {"name": "r²SCAN, with Bader's analysis of the density", "program": "our DFT code", "known_error": "In our tests on over 100 crystals, our DFT code's and VASP's mean charges of an element differed by 0.01 e in the median, and by about 0.3 e at most, in perchlorates, where our DFT code's match a calculation with all the electrons."}, "notes": ["A Bader charge is not an oxidation state: in a salt it's usually smaller, and in an alloy it also counts how the atoms share the space.", "Our own script averages the atoms' charges, and gives any maximum of the density on a bond between two like atoms of a non-metal or metalloid to those atoms.", "The remaining notes are on the crystal's structure and ground state.", "r²SCAN can choose the wrong magnetic order, or give one to a crystal that really has none."], "caution": "The crystal's structure or ground state is in some doubt; see the notes after the results.", "structure": {"cell": {"a": 6.338, "c": 4.907}, "sites": [["Cs", "2d", "1/3", "2/3", 0.2663], ["Mg", "1a", 0, 0, 0], ["Mn", "1b", 0, 0, 0.5], ["H", "6i", 0.1251, 0.8749, 0.7061]], "relaxed_in": "r²SCAN", "starting_structure": "a guess, made by putting other elements into another crystal's structure, and relaxing or resizing it with learned potentials"}, "values": {"mean_charges_e": {"Cs": 0.79, "Mg": 1.63, "Mn": 0.64, "H": -0.64}, "mean_basin_volumes_Å3": {"Cs": 39.3, "Mg": 6.1, "Mn": 12.3, "H": 12.3}}, "ground_state": {"method": "r²SCAN", "program": "our DFT code", "energy_above_hull_meV_per_atom": 7, "magnetic_order": "antiferromagnetic"}, "notes_on_the_results": {"notes": ["The remaining notes are on the crystal's structure and ground state.", "In its magnetic order, a distortion strains the crystal by up to 0.9% and shifts atoms by up to 0.03 Å, which is averaged out in the structure that is given.", "Without a U, the gap in r²SCAN of a compound with moments on an open d shell can be several times too narrow."]}, "run_times": {"this_property": ["Our DFT code, r²SCAN single point with Bader charges (20 atoms, 135 k-points, spin-polarised): 19 s on 16 vCPUs (AMD EPYC)."]}}